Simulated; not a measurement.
{"material": "Pm-3m VRh₃(100) on F-43m AlAs(100)", "family": "metals on semiconductors and insulators", "design": {"substrate": "AlAs", "film": "VRh3", "fit": 1}, "method": "One abrupt interface between two stoichiometric slabs in vacuum, at 0 K, with the film strained to the substrate. Indices are on the axes of each space group's standard setting. Each crystal was relaxed beforehand in r²SCAN+rVV10 in VASP. The learned potential PET-MAD ranked its faces and endings, and with D3 chose the arrangement, and but for magnetic metals and some other magnets set the film's thinning and inner displacements and each slab's far face, which DFT holds as they are. r²SCAN+rVV10 in our DFT code (PAW, 480 eV, dipole correction) relaxed up to 6 Å on each side of the interface, and the same atoms of each slab alone, for up to three pairs of endings. The values are those of the pair with the highest work of separation less the cost of its two cuts, which is the potential's less what the bare slabs gain in DFT. Band edges are those of the unstrained bulk crystals in HSE06, plus any spin–orbit shift from r²SCAN in VASP, lined up by the atoms' potentials in each slab's middle, and followed to the interface along any field there.", "check_against_measurements": {"summary": "The barriers were compared with published measurements on 249 pairs, whatever face was measured and with a pair's two barriers related by its measured gap, and were 0.45 eV off for electrons and 0.53 for holes (root mean square), with the largest misses on wide gaps. Their differences between two substrates under one metal beat predicting none, though for electrons only narrowly without the gaps of over 5 eV, but those between two metals on one substrate didn't: they were 0.44 eV off against 0.38, though 70% of those measured at 0.2 eV or more had the right sign. The works were compared with those of 62 pairs, mostly from liquid drops on ceramics or glass and then raised by 28% (the median by which the solid metals' calculated surface energies exceed their liquids' measured surface tensions), and were 0.76 J/m² too high on average, most of all on nitrides, SiC and diamond, and their differences were worse than predicting none (1.04 against 0.54 J/m²). The dipole is unchecked. Where two metals' barriers were calculated to differ by 0.65 eV or more, the measured difference was typically a third of that, so a ranking of metals is the calculation's, and may not hold in real contacts. The 25 electron barriers that were calculated at 0.6 eV or less, with 1.5 eV or more for holes, were 0.5 eV too low on average. About a fifth of the library was added after this comparison: most of its magnets, ordered alloys and semimetals, every crystal of over 24 atoms, and those with Pr, Nd or a noble gas. Eleven electron barriers with those metals, seven of them Cr's, were then 0.77 eV off, or 0.43 without Cr on BN, which was 2.2 eV too low. Three more were stopped unfinished.", "properties": {"electron barrier": {"bar": "missed, with an error in a change of substrate of 0.63 eV, against a bar of 0.40 and 1.31 for predicting no change", "least_change_taken_as_resolved": "0.65 eV"}, "hole barrier": {"bar": "missed, with an error in a change of substrate of 0.80 eV, against a bar of 0.40 and 1.71 for predicting no change", "least_change_taken_as_resolved": "0.8 eV"}}, "failed": {"a barrier's change between two metals on one substrate": "an error of 0.44 eV, against a bar of 0.40 and 0.38 for predicting no change", "work of separation": "an error in a change of 1.04 J/m², against a bar of 0.45 and 0.54 for predicting no change"}}, "known_limit": "Against measurements of liquid metals on crystals with a gap, this method's works of separation did worse than predicting no change. They are those of ideal, clean faces, and can be many times the measured ones, above all on diamond, SiC and nitrides. Our DFT code often warns that a k-mesh, which is shifted off Γ, lacks the crystal's symmetry. For 107 bulk crystals with that warning, the HSE06 gaps were within 0.1 eV of VASP's. Its effect on the slabs is untested.", "warnings": ["Nothing tests how far the two crystals would react in time, or whether this interface could be grown. Other faces, endings or oxygen contents can give very different values."], "caution": "Some of these results are doubtful; see the notes after them.", "substrate": {"formula": "AlAs", "space_group": "F-43m", "lattice_lengths_A": [5.667, 5.667, 5.667], "face": "(100)", "cells_in_the_ending": 2, "outer_planes_before_relaxing": "As, Al₂ at 1.4 Å, As₂ at 2.8 Å", "on_the_relaxed_bare_face": "each element's outermost atom lies at a depth of 0.0 Å for As and 1.8 Å for Al", "hse06_gap_eV": 1.98, "r2scan_rvv10_gap_without_spin_orbit_coupling_eV": 1.76, "spin_orbit_coupling_included": true, "bare_ionisation_energy_eV": 6.66, "bare_electron_affinity_eV": 4.68}, "film": {"formula": "VRh3", "space_group": "Pm-3m", "lattice_lengths_A": [3.769, 3.769, 3.769], "face": "(100)", "cells_in_the_ending": 1, "outer_planes_before_relaxing": "VRh, Rh₂ at 1.9 Å", "on_the_relaxed_bare_face": "each element's outermost atom lies at a depth of 0.0 Å for Rh and 0.2 Å for V", "note": "The lattice lengths are the unstrained crystal's, and the bare levels the strained film's.", "bare_work_function_eV": 5.18}, "fit": "5 cells of VRh₃(100) on 4 of AlAs(100), with [02-1] along [01-1], in 64.2 Å² and 136 atoms; the film is strained by −4.9% and −4.9% in the plane and +4.4% along its normal", "values": {"electron_barrier_eV": 1.46, "hole_barrier_eV": 0.51, "work_of_separation_J_per_m2": 3.5, "shortest_distance_across_A": 2.47, "interface_dipole_eV": -0.96}, "standard_errors": {"electron_barrier_eV": 0.06, "hole_barrier_eV": 0.06, "interface_dipole_eV": 0.06}, "definitions": {"electron_barrier_eV": "The substrate's conduction edge less the Fermi level.", "hole_barrier_eV": "The Fermi level less the substrate's valence edge.", "work_of_separation_J_per_m2": "The energy to part the interface into two relaxed slabs, with the film still strained.", "shortest_distance_across_A": "The shortest distance between an atom of the substrate and one of the film.", "interface_dipole_eV": "How far joining raises the film's levels against the substrate's, from where a common vacuum level puts them.", "standard_errors": "Rough allowances for tied endings, a field in a slab, charge in r²SCAN's bands or a semimetal's gap on the k-mesh. They aren't statistical, and leave out the method's own error."}, "search": ["the learned potential PET-MAD, with D3's dispersion, relaxed 32 placings of 4 pairs of endings, and has a work of separation of 3.42 J/m² for this one", "AlAs(100) is made neutral by a partly filled outer plane, and ends, before relaxing and in 2 cells of its face, in As, Al₂ at 1.4 Å, As₂ at 2.8 Å", "VRh₃ ends, before relaxing and in one cell of its face, in VRh, Rh₂ at 1.9 Å"], "other_endings": ["in the same DFT with VRh₃ ending in Rh₂, VRh at 1.9 Å, which ranks 0.12 J/m² behind: electron barrier 1.34 eV, hole barrier 0.64 eV, dipole −1.24 eV and work of separation 3.38 J/m², with a bare work function of 4.78 eV for VRh₃ and Rh–As nearest across (its joined cell's furthest atom, of As, moved 0.70 Å; less sure, for a field in a slab and states deep in a bare slab's gap)", "in the same DFT with AlAs ending in Al, As₂ at 1.4 Å, Al₂ at 2.8 Å, which ranks 0.40 J/m² behind: electron barrier 1.01 eV, hole barrier 0.97 eV, dipole +0.49 eV and work of separation 2.79 J/m², with a bare ionisation energy of 5.67 eV for AlAs and Rh–As nearest across (its joined cell's furthest atom, of As, moved 1.50 Å; less sure, for a rearranged joined cell and a rearranged bare slab)"], "bonding": "shortest distance across 2.47 Å (Rh–As, the film's atom first); contacts within 1.17 times their covalent radii and 0.7 Å of both atoms' shortest: Rh–As 6.2 per nm² at 2.47–2.51 Å, V–As 6.2 per nm² at 2.49–2.62 Å, Rh–Al 7.8 per nm² at 2.54–3.04 Å, V–Al 7.8 per nm² at 2.67–3.19 Å", "structure": {"cell_A": [[0.0, 8.015, 0.0], [-8.015, 0.0, 0.0], [0.0, 0.0, 48.0]], "symbols": "As Al Al As As Al Al As As Al Al As As Al Al As As Al Al As As Al Al As As Al Al As As Al Al As As Al Al As As Al Al As As Al Al As As Al Al As As Al Al As As Al Al As Rh Rh V Rh Rh Rh V Rh Rh Rh V Rh Rh Rh V Rh Rh Rh V Rh Rh Rh V Rh Rh Rh V Rh Rh Rh V Rh Rh Rh V Rh Rh Rh V Rh Rh Rh V Rh Rh Rh V Rh Rh Rh V Rh Rh Rh V Rh Rh Rh V Rh Rh Rh V Rh Rh Rh V Rh Rh Rh V Rh Rh Rh V Rh Rh Rh V Rh", "substrate_atoms": 56, "positions_from_the_learned_potential_A": [[-2.0, 3.98, 6.7], [-3.48, 4.01, 8.5], [-0.53, 4.01, 8.5], [-0.0, 6.01, 9.81], [-8.01, 2.0, 9.81], [-2.0, 6.03, 11.24], [-2.0, 1.98, 11.24], [-2.0, 4.01, 12.65], [-6.01, 4.01, 12.65], [-0.0, 0.0, 14.07], [0.0, 4.01, 14.07], [-0.0, 6.01, 15.49], [0.0, 2.0, 15.49], [-2.0, 6.01, 16.9], [-2.0, 2.0, 16.9], [-2.0, 4.01, 18.32], [-6.01, 4.01, 18.32], [-0.0, 0.0, 19.74], [0.0, 4.01, 19.74], [-0.0, 6.01, 21.18], [-8.0, 2.01, 21.1], [-6.05, 2.0, 22.57], [-5.95, 6.05, 22.56], [-2.09, 3.98, 23.97], [-6.07, 4.03, 23.95], [-0.1, 7.41, 25.51], [-0.09, 4.51, 25.36], [-7.7, 1.93, 26.0], [-6.01, 7.99, 6.7], [-7.49, 8.01, 8.5], [-4.53, 0.0, 8.5], [-4.01, 2.0, 9.81], [-4.0, 6.01, 9.81], [-6.01, 2.03, 11.24], [-6.01, 5.99, 11.24], [-6.01, 0.0, 12.65], [-2.0, 0.0, 12.65], [-4.01, 4.01, 14.07], [-4.01, 0.0, 14.07], [-4.01, 2.0, 15.49], [-4.01, 6.01, 15.49], [-6.01, 2.0, 16.9], [-6.01, 6.01, 16.9], [-6.01, 0.0, 18.32], [-2.0, 0.0, 18.32], [-4.01, 4.01, 19.74], [-4.01, 0.0, 19.74], [-4.0, 2.0, 21.18], [-4.01, 6.01, 21.11], [-2.06, 5.98, 22.56], [-1.94, 2.01, 22.55], [-6.05, 0.01, 24.0], [-1.97, 8.01, 23.93], [-4.17, 3.58, 25.47], [-3.98, 0.5, 25.32], [-3.72, 6.06, 26.04], [-6.1, 6.71, 41.3], [-6.9, 4.31, 41.3], [-7.7, 5.91, 39.47], [-5.3, 5.11, 39.4], [-6.1, 6.71, 37.45], [-6.9, 4.31, 37.45], [-7.7, 5.91, 35.52], [-5.3, 5.11, 35.52], [-6.1, 6.71, 33.55], [-6.9, 4.31, 33.55], [-7.7, 5.91, 31.66], [-5.29, 5.11, 31.59], [-6.1, 6.7, 29.64], [-6.89, 4.29, 29.65], [-7.67, 5.88, 27.67], [-5.3, 5.05, 27.64], [-2.89, 0.3, 41.3], [-3.69, 5.91, 41.3], [-4.49, 7.51, 39.47], [-2.09, 6.71, 39.4], [-2.89, 0.3, 37.45], [-3.69, 5.91, 37.45], [-4.49, 7.51, 35.52], [-2.09, 6.71, 35.52], [-2.89, 0.3, 33.55], [-3.69, 5.91, 33.55], [-4.49, 7.51, 31.65], [-2.11, 6.71, 31.59], [-2.91, 0.3, 29.6], [-3.68, 5.91, 29.6], [-4.53, 7.54, 27.84], [-1.97, 6.74, 27.64], [-4.49, 3.5, 41.3], [-5.29, 1.1, 41.3], [-6.1, 2.7, 39.47], [-3.69, 1.9, 39.4], [-4.49, 3.5, 37.45], [-5.29, 1.1, 37.45], [-6.1, 2.7, 35.52], [-3.69, 1.9, 35.52], [-4.49, 3.5, 33.55], [-5.3, 1.1, 33.55], [-6.1, 2.71, 31.64], [-3.69, 1.9, 31.58], [-4.47, 3.51, 29.63], [-5.31, 1.13, 29.62], [-6.08, 2.68, 27.77], [-3.78, 1.95, 27.39], [-1.29, 5.11, 41.3], [-2.09, 2.7, 41.3], [-2.89, 4.3, 39.47], [-0.49, 3.5, 39.4], [-1.29, 5.11, 37.45], [-2.09, 2.7, 37.45], [-2.89, 4.31, 35.52], [-0.49, 3.5, 35.52], [-1.29, 5.11, 33.55], [-2.09, 2.7, 33.55], [-2.89, 4.3, 31.65], [-0.5, 3.5, 31.59], [-1.28, 5.11, 29.65], [-2.1, 2.69, 29.59], [-2.82, 4.32, 27.8], [-0.48, 3.55, 27.67], [-7.7, 1.9, 41.3], [-0.49, 7.51, 41.3], [-1.29, 1.1, 39.47], [-6.9, 0.3, 39.4], [-7.7, 1.9, 37.45], [-0.49, 7.51, 37.45], [-1.29, 1.1, 35.52], [-6.9, 0.3, 35.52], [-7.7, 1.9, 33.55], [-0.49, 7.51, 33.55], [-1.28, 1.09, 31.66], [-6.89, 0.3, 31.6], [-7.72, 1.9, 29.62], [-0.49, 7.52, 29.68], [-1.39, 1.13, 27.73], [-6.95, 0.24, 27.68]], "relaxed_positions_A": [[-2.0, 3.98, 6.7], [-3.48, 4.01, 8.5], [-0.53, 4.01, 8.5], [0.0, 6.01, 9.81], [-8.01, 2.0, 9.81], [-2.0, 6.03, 11.24], [-2.0, 1.98, 11.24], [-2.0, 4.01, 12.65], [-6.01, 4.01, 12.65], [0.0, 0.0, 14.07], [0.0, 4.01, 14.07], [0.0, 6.01, 15.49], [0.0, 2.0, 15.49], [-2.0, 6.01, 16.9], [-2.0, 2.0, 16.9], [-2.0, 4.01, 18.32], [-6.01, 4.01, 18.32], [0.0, 0.0, 19.74], [0.0, 4.01, 19.74], [0.01, 6.01, 21.18], [-7.99, 2.0, 21.1], [-6.05, 1.99, 22.56], [-5.93, 6.02, 22.55], [-2.05, 3.97, 23.99], [-6.05, 4.02, 23.97], [0.05, 7.42, 25.48], [-0.06, 4.52, 25.42], [-7.73, 1.95, 26.05], [-6.01, 7.99, 6.7], [-7.49, 8.01, 8.5], [-4.53, 0.0, 8.5], [-4.01, 2.0, 9.81], [-4.0, 6.01, 9.81], [-6.01, 2.03, 11.24], [-6.01, 5.99, 11.24], [-6.01, 0.0, 12.65], [-2.0, 0.0, 12.65], [-4.01, 4.01, 14.07], [-4.01, 0.0, 14.07], [-4.01, 2.0, 15.49], [-4.01, 6.01, 15.49], [-6.01, 2.0, 16.9], [-6.01, 6.01, 16.9], [-6.01, 0.0, 18.32], [-2.0, 0.0, 18.32], [-4.01, 4.01, 19.74], [-4.01, 0.0, 19.74], [-3.99, 2.0, 21.18], [-3.98, 6.01, 21.1], [-2.04, 5.98, 22.57], [-1.91, 1.99, 22.56], [-5.97, -0.01, 23.97], [-1.91, 8.0, 23.97], [-4.11, 3.56, 25.44], [-3.92, 0.47, 25.36], [-3.76, 6.04, 26.09], [-6.14, 6.73, 41.38], [-6.94, 4.32, 41.38], [-7.74, 5.92, 39.55], [-5.34, 5.12, 39.48], [-6.14, 6.73, 37.53], [-6.94, 4.32, 37.53], [-7.74, 5.92, 35.6], [-5.34, 5.12, 35.6], [-6.14, 6.72, 33.63], [-6.94, 4.32, 33.63], [-7.74, 5.93, 31.69], [-5.32, 5.12, 31.67], [-6.14, 6.72, 29.7], [-6.93, 4.3, 29.74], [-7.73, 5.91, 27.68], [-5.37, 5.11, 27.74], [-2.93, 0.31, 41.38], [-3.73, 5.92, 41.38], [-4.54, 7.53, 39.55], [-2.13, 6.72, 39.48], [-2.93, 0.31, 37.53], [-3.73, 5.92, 37.53], [-4.53, 7.53, 35.6], [-2.13, 6.72, 35.6], [-2.93, 0.31, 33.63], [-3.73, 5.92, 33.63], [-4.54, 7.52, 31.71], [-2.14, 6.73, 31.67], [-2.95, 0.32, 29.65], [-3.72, 5.93, 29.68], [-4.57, 7.56, 27.89], [-2.06, 6.73, 27.75], [-4.53, 3.52, 41.38], [-5.34, 1.12, 41.38], [-6.14, 2.72, 39.55], [-3.73, 1.92, 39.48], [-4.53, 3.52, 37.53], [-5.34, 1.11, 37.53], [-6.14, 2.72, 35.6], [-3.73, 1.92, 35.6], [-4.53, 3.52, 33.63], [-5.34, 1.11, 33.63], [-6.14, 2.73, 31.7], [-3.73, 1.91, 31.65], [-4.51, 3.52, 29.69], [-5.34, 1.15, 29.66], [-6.09, 2.68, 27.79], [-3.79, 1.96, 27.41], [-1.33, 5.12, 41.38], [-2.13, 2.72, 41.38], [-2.93, 4.32, 39.55], [-0.53, 3.52, 39.48], [-1.33, 5.12, 37.53], [-2.13, 2.72, 37.53], [-2.93, 4.32, 35.6], [-0.53, 3.52, 35.6], [-1.33, 5.12, 33.63], [-2.13, 2.72, 33.63], [-2.93, 4.32, 31.7], [-0.54, 3.51, 31.67], [-1.32, 5.12, 29.72], [-2.14, 2.7, 29.62], [-2.87, 4.31, 27.85], [-0.49, 3.56, 27.75], [-7.74, 1.92, 41.38], [-0.53, 7.53, 41.38], [-1.33, 1.11, 39.55], [-6.94, 0.31, 39.48], [-7.74, 1.92, 37.53], [-0.53, 7.53, 37.53], [-1.33, 1.11, 35.6], [-6.94, 0.31, 35.6], [-7.74, 1.92, 33.63], [-0.53, 7.53, 33.63], [-1.31, 1.1, 31.71], [-6.92, 0.32, 31.67], [-7.75, 1.92, 29.7], [-0.53, 7.54, 29.75], [-1.43, 1.13, 27.76], [-6.99, 0.27, 27.76]], "largest_force_eV_per_A": 0.044}, "notes_on_the_results": {"warnings": ["The slab of AlAs carries a field, by which its levels are put 0.37 eV higher at the interface than in its middle. The values are less sure for that.", "Alone, the slab of AlAs has states deep in its gap, as a face that isn't fully reconstructed does. Its bare levels, the dipole and the work may therefore be far from a real surface's, and so may the line-up where the crystals hardly bond."]}, "run_times": ["structure search with the learned potential PET-MAD and D3 (136 atoms): 634 s on 16 vCPUs (AMD EPYC).", "r²SCAN+rVV10 potentials and edges of a bulk crystal in our DFT code (2 atoms): 4 s on 16 vCPUs (AMD EPYC).", "HSE06 band edges of a bulk crystal in our DFT code (2 atoms): 6 s on 16 vCPUs (AMD EPYC).", "r²SCAN+rVV10 relaxation of a slab in our DFT code, 7 runs (56 to 136 atoms): 51 to 348 s each on 16 vCPUs (AMD EPYC).", "r²SCAN+rVV10 single point of a slab in our DFT code, 7 runs (56 to 136 atoms): 45 to 427 s each on 16 vCPUs (AMD EPYC, Intel Xeon)."]}